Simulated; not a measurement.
{"series": "Adsorption of Mo(C6H6)2 on metals with adsorbed O", "what_changes": "the metal, with its usual cover of O", "about": "These values are gathered from the members' own records, and the series may have further members that aren't given here. A pair of members is compared in the methods that have both. The methods disagree on it if two put it in opposite orders, each by more than any stated margin, and it's otherwise too close to tell if one is within that margin. Signs are counted likewise. A percentage is null where the mean size is within the margin. Agreement between methods doesn't show that they're right.", "quantities": [{"quantity": "adsorption energy, in eV", "methods_and_checks": ["Plane-wave PAW DFT, with one adsorbate in a periodic slab's cell. A learned potential proposed the poses, r²SCAN+rVV10 relaxed the best, and the other functionals took its lowest structure, which they relaxed again on metals and left as it was elsewhere, so another form may be lower in them. Each value is for the lowest structure found in which the adsorbate stays whole, counted from the clean slab and the free adsorbate, and is negative for binding. A member that reacted in every start, or in effect in its lowest structure, is missing. Reactions weren't searched for and no barrier was calculated, so a member with no remark on a lower product may be only metastable too. Members can also differ in their cell, as each one's coverage shows, and unlike surfaces in their slab's thickness and in how fully they're ended."], "members": [{"member": "Mo(110), with half a layer of O in threefold hollows (2×1)", "note": "0.9 per nm²; no bond to the surface; the search also met a lower product of a reaction, at -2.67 eV in r²SCAN+rVV10; its class is unchecked against measurements", "r²SCAN+rVV10": -1.31, "rev-vdW-DF2": -1.17, "vdW-DF2": -1.14}, {"member": "Ru(0001), with a quarter layer of O in hcp hollows (2×2)", "note": "1.0 per nm²; Mo bonded to the surface's Ru at 2.26 Å, with 9 Mo–C bonds much stretched, with 1 Ru–O bond of the slab opened; the search also met a lower product of a reaction, at -2.84 eV in r²SCAN+rVV10; its class is unchecked against measurements; its own record has a doubt", "r²SCAN+rVV10": -2.01, "rev-vdW-DF2": -1.69}, {"member": "W(110), with half a layer of O in threefold hollows (2×1)", "note": "0.9 per nm²; no bond to the surface; its class is unchecked against measurements", "r²SCAN+rVV10": -1.27, "rev-vdW-DF2": -1.13, "vdW-DF2": -1.1}], "agreement": {"margin": 0.05, "all methods": {"on_each_member's_sign": {"agree": 3, "disagree": 0}, "on_each_pair's_order": {"agree": 2, "disagree": 0, "too_close_to_tell": 1}}, "rev-vdW-DF2 against r²SCAN+rVV10": {"on_each_member's_sign": {"agree": 3, "disagree": 0}, "on_each_pair's_order": {"agree": 2, "disagree": 0, "too_close_to_tell": 1}, "mean_difference": 0.2, "mean_absolute_difference_as_percent_of_the_mean_size": 13.1, "mean_absolute_difference_in_changes_between_members_as_percent_of_their_mean_size": 24.3}, "vdW-DF2 against r²SCAN+rVV10": {"on_each_member's_sign": {"agree": 2, "disagree": 0}, "on_each_pair's_order": {"agree": 0, "disagree": 0, "too_close_to_tell": 1}, "mean_difference": 0.17, "mean_absolute_difference_as_percent_of_the_mean_size": 13.2, "mean_absolute_difference_in_changes_between_members_as_percent_of_their_mean_size": null}}}]}